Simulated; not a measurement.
{"property": "segregation of a dopant, solute or vacancy to a planar fault", "host": "Ru", "host_structure": "hcp", "fault": "top of the slip by 1/3[-1 2 -1 0] on (1 0 -1 0)", "guest": "Ta on a site of Ru", "series": ["Guests on sites of Ru at the top of the slip by 1/3[-1 2 -1 0] on (1 0 -1 0) in hcp Ru"], "definition": "A segregation energy is that of the cell with the guest at a site, less that with it at the reference, 10.2 Å from the fault's middle. A negative one means that the fault binds the guest. The crystal has slipped by 0.40 of the vector, where its energy is highest, so a negative one lowers the barrier to slip.", "method": "r²SCAN, with plane waves and PAW, in a fixed periodic cell of 144 sites, in which the faults lie 21 Å apart and the guest 10.1 Å from its images. The learned potential PET-MAD, which knows no charge, relaxed 15 starts, with the guest or its neighbours pushed off each site. r²SCAN relaxed every atom, from each ideal site, keeping each start's symmetry, with each atomic plane's centre held sideways. The plane waves faded out smoothly about a cutoff of 450 eV, with Gaussian smearing of 0.2 eV, and energies are taken to zero width. It was relaxed on 4×4×1 k-points, and its energy is on 6×6×2. The DFT code's search for lower electronic states ran on each final structure, on the coarser mesh, and included magnetic ones. PBEsol and RPBE repeated the main sites as single points on r²SCAN's structures, at 360 and 360 eV. The structures were scaled by 0.996 for PBEsol and 1.011 for RPBE, which brings the pure host to that functional's own volume. There is no spin–orbit coupling, and no vibration or temperature. Neighbours are listed out to 3.22 Å, or to 1.22 times the nearest one's distance if that is more.", "known_errors": "These segregation energies haven't been checked against measurements. Wider or longer cells, or denser k-meshes, moved the energies of ten substitutional solutes in nonmagnetic elemental metals by 0.005 eV (5%) on average, and at most by 0.02. Larger cells weren't tried in compounds. A search with three times the starts and no symmetry changed one of 13 cases drawn at random, none of them an interstitial, by over 0.01 eV. That was Ni in TiN, by 0.06, which can leave its site in several directions. A metal's expansion is an estimate, corrected by the finer mesh's stress and a guessed stiffness, and can differ by 0.05 Å from its relaxed structure's.", "doubts": ["Some of these results are doubtful; see the notes after them."], "segregation_energy_on_the_site_nearest_the_fault's_middle_eV": {"r2SCAN": -0.548, "PBEsol": -0.566, "RPBE": -0.504}, "agreement": "The methods agree on the sign. They span 0.062, or 11% of their mean size.", "sites": [{"height_ang": -0.83, "segregation_energy_eV": {"r2SCAN": -0.548, "PBEsol": -0.566, "RPBE": -0.504}, "r2SCAN": {"without_the_guest": {"neighbours_ang": "1 Ru at 2.570, 4 Ru at 2.678, 2 Ru at 2.704, 2 Ru at 2.724, 2 Ru at 2.911, 2 Ru at 3.152", "bader_charge_e": 0.0}, "neighbours_ang": "1 Ru at 2.550, 3 Ru at 2.722, 2 Ru at 2.736, 1 Ru at 2.778, 1 Ru at 2.802, 1 Ru at 2.811, 2 Ru at 2.933, 2 Ru at 3.085", "move_off_the_site_ang": 0.07, "bader_charge_e": 1.41, "segregation_on_the_coarser_mesh_eV": -0.546}}, {"height_ang": -1.73, "segregation_energy_eV": {"r2SCAN": -0.352, "PBEsol": -0.342, "RPBE": -0.311}, "r2SCAN": {"without_the_guest": {"neighbours_ang": "1 Ru at 2.570, 2 Ru at 2.589, 2 Ru at 2.639, 4 Ru at 2.678, 2 Ru at 2.704", "bader_charge_e": 0.0}, "neighbours_ang": "1 Ru at 2.563, 2 Ru at 2.645, 1 Ru at 2.694, 3 Ru at 2.722, 3 Ru at 2.742, 1 Ru at 2.752", "move_off_the_site_ang": 0.08, "bader_charge_e": 1.37, "segregation_on_the_coarser_mesh_eV": -0.361}}, {"height_ang": -3.2, "segregation_energy_eV": {"r2SCAN": -0.17}, "r2SCAN": {"without_the_guest": {"neighbours_ang": "2 Ru at 2.589, 4 Ru at 2.647, 2 Ru at 2.704, 4 Ru at 2.725", "bader_charge_e": 0.01}, "neighbours_ang": "2 Ru at 2.613, 4 Ru at 2.695, 1 Ru at 2.724, 2 Ru at 2.733, 1 Ru at 2.741, 2 Ru at 2.798", "move_off_the_site_ang": 0.06, "bader_charge_e": 1.41, "segregation_on_the_coarser_mesh_eV": -0.183}}, {"height_ang": -8.68, "segregation_energy_eV": {"r2SCAN": -0.06}, "r2SCAN": {"without_the_guest": {"neighbours_ang": "6 Ru at 2.642, 2 Ru at 2.696, 4 Ru at 2.704", "bader_charge_e": 0.0}, "neighbours_ang": "4 Ru at 2.674, 2 Ru at 2.679, 3 Ru at 2.732, 3 Ru at 2.738", "move_off_the_site_ang": 0.0, "bader_charge_e": 1.4, "segregation_on_the_coarser_mesh_eV": -0.057}}, {"height_ang": 10.25, "role": "the reference", "stands_at_eV": 0.0, "r2SCAN": {"without_the_guest": {"neighbours_ang": "6 Ru at 2.642, 6 Ru at 2.705", "bader_charge_e": 0.0}, "neighbours_ang": "4 Ru at 2.672, 2 Ru at 2.677, 4 Ru at 2.738, 2 Ru at 2.742", "move_off_the_site_ang": 0.0, "bader_charge_e": 1.4}}], "relaxation_volume_at_the_reference_from_the_cell's_pressure_r2SCAN_ang3": 4.2, "clean_fault_r2SCAN": {"energy_mJ_per_m2": 1213, "expansion_along_the_normal_ang": 0.19, "volume_for_each_site_ang3": 13.62}, "perfect_crystal_r2SCAN": {"space_group": "P6_3/mmc (194)", "unstrained_cell_to_which_the_indices_refer": {"a_ang": 2.704, "b_ang": 2.704, "c_ang": 4.263, "alpha": 90.0, "beta": 90.0, "gamma": 120.0}, "bulk_modulus_at_fixed_shape_and_sites_GPa": 338}, "structures_r2SCAN": {"about": "The atoms are those nearest the guest, in Å from it, with z along the fault's normal.", "cell_ang": [[5.409, -8.525, 0.0], [5.409, 8.525, 0.0], [0.27, 0.0, 21.272]], "at_a_height_of_-0.83_ang": ["Ta 0.000 0.000 0.000", "Ru 0.240 0.000 2.539", "Ru 1.343 2.156 -0.980", "Ru 1.343 -2.156 -0.980", "Ru 2.722 0.000 -0.067", "Ru -1.376 2.156 -0.971", "Ru -1.376 -2.156 -0.971", "Ru -2.777 0.000 -0.079", "Ru -1.368 0.000 -2.446", "Ru 1.338 0.000 -2.472", "Ru -1.102 2.195 1.604", "Ru -1.102 -2.195 1.604", "Ru 1.605 2.099 1.592", "Ru 1.605 -2.099 1.592", "Ru -2.419 0.000 2.478", "Ru -0.017 2.123 -3.226", "Ru -0.017 -2.123 -3.226", "Ru 2.965 0.000 2.492", "Ru -0.026 4.243 -0.074", "Ru -0.026 -4.243 -0.074", "Ru 0.254 2.141 3.963", "Ru 0.254 -2.141 3.963", "Ru -3.795 -2.102 1.596", "Ru -3.795 2.102 1.596", "Ru 4.039 0.000 -2.437", "Ru 2.690 2.132 -3.244", "Ru 2.690 -2.132 -3.244", "Ru -2.722 -2.130 -3.242", "Ru -2.722 2.130 -3.242", "Ru -4.077 0.000 -2.449"], "at_the_reference": ["Ta 0.000 0.000 0.000", "Ru -1.370 -2.153 0.794", "Ru -1.370 2.153 0.794", "Ru 1.370 -2.152 0.794", "Ru 1.370 2.152 0.794", "Ru 0.000 -2.158 -1.583", "Ru 0.000 2.158 -1.583", "Ru -1.374 0.000 -2.366", "Ru 1.375 0.000 -2.366", "Ru 2.740 0.000 -0.007", "Ru -2.740 0.000 -0.006", "Ru 1.361 0.000 2.380", "Ru -1.361 0.000 2.380", "Ru 2.701 -2.131 -1.559", "Ru 2.701 2.131 -1.559", "Ru -2.701 -2.131 -1.559", "Ru -2.701 2.131 -1.559", "Ru 0.000 -2.128 3.125", "Ru 0.000 2.128 3.125", "Ru 0.000 4.247 0.005", "Ru 0.000 -4.247 0.005", "Ru -1.354 -2.137 -3.902", "Ru -1.354 2.137 -3.902", "Ru 1.354 -2.137 -3.902", "Ru 1.354 2.137 -3.902", "Ru 4.058 -2.139 0.782", "Ru 4.058 2.139 0.782", "Ru -2.704 -2.134 3.137", "Ru -2.704 2.134 3.137", "Ru 2.704 -2.134 3.138"]}, "notes_on_the_results": {"doubts": ["The two farthest sites differ by 0.060 eV, or 11% of the largest energy near the fault, so the reference is that uncertain."]}, "run_times": ["r²SCAN relaxation of the perfect crystal, in the DFT code (2 atoms): 19 s on 8 vCPUs (AMD EPYC).", "r²SCAN single points of the perfect crystal, in the DFT code (18 atoms): 277 s on 8 vCPUs (AMD EPYC).", "r²SCAN relaxations and single points along a slip, in the DFT code (18 atoms): 1,127 s on 16 vCPUs (AMD EPYC).", "a search of a guest's sites and forms on the learned potential PET-MAD (144 atoms): 41 s on 16 vCPUs (AMD EPYC).", "r²SCAN runs of the wide cell without a guest, in the DFT code, 2 runs (144 atoms): 195 to 1,258 s each on 16 vCPUs (AMD EPYC).", "r²SCAN relaxation and single point of a guest at one site, in the DFT code, 5 runs (144 atoms): 4,650 to 5,893 s each on 16 vCPUs (AMD EPYC, Intel Xeon).", "PBEsol search for the perfect crystal's volume, in the DFT code (2 atoms): 7 s on 8 vCPUs (AMD EPYC).", "PBEsol single points on r²SCAN's structures, in the DFT code, 3 runs (144 atoms): 935 to 2,688 s each on 16 vCPUs (Intel Xeon).", "RPBE search for the perfect crystal's volume, in the DFT code (2 atoms): 9 s on 8 vCPUs (AMD EPYC).", "RPBE single points on r²SCAN's structures, in the DFT code, 3 runs (144 atoms): 1,019 to 1,880 s each on 16 vCPUs (AMD EPYC, Intel Xeon)."]}